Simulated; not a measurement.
{"property": "segregation of a dopant, solute or vacancy to a planar fault", "host": "Mo", "host_structure": "bcc", "fault": "top of the slip by 1/2[1 1 -1] on (1 1 2)", "guest": "La on a site of Mo", "series": ["Guests on sites of Mo at the top of the slip by 1/2[1 1 -1] on (1 1 2) in bcc Mo"], "definition": "A segregation energy is that of the cell with the guest at a site, less that with it at the reference, 11.0 Å from the fault's middle. A negative one means that the fault binds the guest. The crystal has slipped by 0.43 of the vector, where its energy is highest, so a negative one lowers the barrier to slip.", "method": "r²SCAN, with plane waves and PAW, in a fixed periodic cell of 102 sites, in which the faults lie 22 Å apart and the guest 8.9 Å from its images. The learned potential PET-MAD, which knows no charge, relaxed 15 starts, with the guest or its neighbours pushed off each site. r²SCAN relaxed every atom, from each ideal site, keeping each start's symmetry, with each atomic plane's centre held sideways. The plane waves faded out smoothly about a cutoff of 450 eV, with Gaussian smearing of 0.2 eV, and energies are taken to zero width. It was relaxed on 4×4×1 k-points, and its energy is on 7×7×2. The DFT code's search for lower electronic states ran on each final structure, on the coarser mesh, and included magnetic ones. PBEsol and RPBE repeated the main sites as single points on r²SCAN's structures, at 300 and 300 eV. The structures were scaled by 0.993 for PBEsol and 1.008 for RPBE, which brings the pure host to that functional's own volume. There is no spin–orbit coupling, and no vibration or temperature. Neighbours are listed out to 3.33 Å, or to 1.22 times the nearest one's distance if that is more.", "known_errors": "These segregation energies haven't been checked against measurements. Wider or longer cells, or denser k-meshes, moved the energies of ten substitutional solutes in nonmagnetic elemental metals by 0.005 eV (5%) on average, and at most by 0.02. Larger cells weren't tried in compounds. A search with three times the starts and no symmetry changed one of 13 cases drawn at random, none of them an interstitial, by over 0.01 eV. That was Ni in TiN, by 0.06, which can leave its site in several directions. A metal's expansion is an estimate, corrected by the finer mesh's stress and a guessed stiffness, and can differ by 0.05 Å from its relaxed structure's.", "segregation_energy_on_the_site_nearest_the_fault's_middle_eV": {"r2SCAN": -1.63, "PBEsol": -1.375, "RPBE": -1.459}, "agreement": "The methods agree on the sign. They span 0.255, or 17% of their mean size.", "sites": [{"height_ang": -0.75, "segregation_energy_eV": {"r2SCAN": -1.63, "PBEsol": -1.375, "RPBE": -1.459}, "r2SCAN": {"without_the_guest": {"neighbours_ang": "2 Mo at 2.701, 3 Mo at 2.724, 2 Mo at 2.729, 1 Mo at 2.857, 3 Mo at 3.147", "bader_charge_e": -0.03}, "neighbours_ang": "3 Mo at 2.797, 1 Mo at 2.912, 1 Mo at 2.917, 1 Mo at 2.958, 2 Mo at 3.010, 2 Mo at 3.295, 1 Mo at 3.344, 1 Mo at 3.354", "move_off_the_site_ang": 0.21, "bader_charge_e": 0.68, "segregation_on_the_coarser_mesh_eV": -1.648}}, {"height_ang": -2.03, "segregation_energy_eV": {"r2SCAN": -0.719, "PBEsol": -0.58, "RPBE": -0.634}, "r2SCAN": {"without_the_guest": {"neighbours_ang": "1 Mo at 2.715, 4 Mo at 2.727, 2 Mo at 2.730, 1 Mo at 2.857, 1 Mo at 3.139, 4 Mo at 3.150", "bader_charge_e": 0.02}, "neighbours_ang": "1 Mo at 2.760, 2 Mo at 2.804, 1 Mo at 2.826, 1 Mo at 2.840, 2 Mo at 2.907, 1 Mo at 3.001, 2 Mo at 3.194, 2 Mo at 3.300", "move_off_the_site_ang": 0.24, "bader_charge_e": 0.54, "segregation_on_the_coarser_mesh_eV": -0.741}}, {"height_ang": -3.32, "segregation_energy_eV": {"r2SCAN": -0.214}, "r2SCAN": {"without_the_guest": {"neighbours_ang": "1 Mo at 2.715, 3 Mo at 2.722, 4 Mo at 2.730, 1 Mo at 3.139, 3 Mo at 3.145, 2 Mo at 3.152", "bader_charge_e": 0.01}, "neighbours_ang": "1 Mo at 2.716, 1 Mo at 2.754, 1 Mo at 2.760, 1 Mo at 2.781, 1 Mo at 2.797, 2 Mo at 2.822, 1 Mo at 2.844, 2 Mo at 3.221, 1 Mo at 3.227, 2 Mo at 3.243, 1 Mo at 3.282", "move_off_the_site_ang": 0.09, "bader_charge_e": 0.4, "segregation_on_the_coarser_mesh_eV": -0.247}}, {"height_ang": -9.74, "segregation_energy_eV": {"r2SCAN": 0.008}, "r2SCAN": {"without_the_guest": {"neighbours_ang": "7 Mo at 2.728, 1 Mo at 2.732, 5 Mo at 3.150, 1 Mo at 3.154", "bader_charge_e": 0.0}, "neighbours_ang": "2 Mo at 2.778, 3 Mo at 2.791, 3 Mo at 2.795, 4 Mo at 3.229, 1 Mo at 3.238, 1 Mo at 3.244", "move_off_the_site_ang": 0.0, "bader_charge_e": 0.42, "segregation_on_the_coarser_mesh_eV": -0.009}}, {"height_ang": -11.03, "role": "the reference", "stands_at_eV": 0.0, "r2SCAN": {"without_the_guest": {"neighbours_ang": "8 Mo at 2.729, 6 Mo at 3.150", "bader_charge_e": 0.0}, "neighbours_ang": "2 Mo at 2.780, 6 Mo at 2.792, 4 Mo at 3.227, 2 Mo at 3.238", "move_off_the_site_ang": 0.0, "bader_charge_e": 0.41}}], "relaxation_volume_at_the_reference_from_the_cell's_pressure_r2SCAN_ang3": 8.6, "clean_fault_r2SCAN": {"energy_mJ_per_m2": 1591, "expansion_along_the_normal_ang": 0.18, "volume_for_each_site_ang3": 15.77}, "perfect_crystal_r2SCAN": {"space_group": "Im-3m (229)", "unstrained_cell_to_which_the_indices_refer": {"a_ang": 3.151, "b_ang": 3.151, "c_ang": 3.151, "alpha": 90.0, "beta": 90.0, "gamma": 90.0}, "bulk_modulus_at_fixed_shape_and_sites_GPa": 272}, "structures_r2SCAN": {"about": "The atoms are those nearest the guest, in Å from it, with z along the fault's normal.", "cell_ang": [[0.0, -8.912, 0.0], [8.186, 4.456, 0.0], [0.646, -2.228, 22.051]], "at_a_height_of_-0.75_ang": ["La 0.000 0.000 0.000", "Mo -0.281 2.419 1.374", "Mo -0.287 -2.412 1.385", "Mo 0.655 0.002 2.721", "Mo -0.938 -2.278 -1.553", "Mo -0.937 2.283 -1.555", "Mo 0.929 0.000 -2.808", "Mo -3.000 0.000 -0.221", "Mo 3.003 0.003 -0.225", "Mo 1.863 2.240 -1.538", "Mo 1.866 -2.237 -1.542", "Mo -2.073 0.003 2.624", "Mo -1.841 0.002 -2.804", "Mo 2.490 -2.262 1.295", "Mo 2.492 2.264 1.299", "Mo -2.973 2.238 1.303", "Mo -2.981 -2.237 1.303", "Mo 3.376 0.002 2.556", "Mo 0.020 4.466 -0.266", "Mo -3.634 -2.211 -1.516", "Mo -3.634 2.212 -1.515", "Mo 3.681 0.003 -2.794", "Mo 0.006 -2.225 -4.081", "Mo 0.007 2.228 -4.080", "Mo -1.176 -2.241 3.904", "Mo -1.174 2.246 3.903", "Mo 1.577 -2.233 3.899", "Mo 1.578 2.236 3.900"], "at_the_reference": ["La 0.000 0.000 0.000", "Mo 2.780 0.000 0.003", "Mo -2.780 0.000 -0.003", "Mo 0.924 -0.001 -2.633", "Mo -0.924 0.001 2.633", "Mo 0.941 2.277 1.314", "Mo -0.941 -2.277 -1.314", "Mo 0.941 -2.277 1.315", "Mo -0.941 2.277 -1.315", "Mo 1.858 -2.281 -1.327", "Mo -1.858 2.281 1.327", "Mo 1.858 2.282 -1.327", "Mo -1.858 -2.282 1.327", "Mo 1.861 0.000 2.650", "Mo -1.861 0.000 -2.650", "Mo 0.000 -4.456 0.000", "Mo 3.646 -2.229 1.302", "Mo -3.646 2.229 -1.302", "Mo 3.646 2.229 1.301", "Mo -3.646 -2.229 -1.301", "Mo -3.647 0.000 2.589", "Mo 3.647 0.000 -2.589", "Mo -0.002 -2.237 -3.884", "Mo 0.002 2.237 3.884", "Mo -0.002 2.237 -3.884", "Mo 0.002 -2.237 3.884"]}, "run_times": ["r²SCAN relaxation of the perfect crystal, in the DFT code (1 atoms): 13 s on 8 vCPUs (AMD EPYC).", "r²SCAN single points of the perfect crystal, in the DFT code, in which at least one calculation stopped for want of memory (17 atoms): 650 s on 8 vCPUs (AMD EPYC).", "r²SCAN relaxations and single points along a slip, in the DFT code, 2 runs (17 atoms): 301 to 2,166 s each on 16 vCPUs (AMD EPYC).", "a search of a guest's sites and forms on the learned potential PET-MAD (102 atoms): 51 s on 16 vCPUs (AMD EPYC).", "r²SCAN runs of the wide cell without a guest, in the DFT code, 2 runs (102 atoms): 155 to 820 s each on 16 vCPUs (AMD EPYC).", "r²SCAN relaxation and single point of a guest at one site, in the DFT code, 5 runs (102 atoms): 1,416 to 5,280 s each on 16 vCPUs (AMD EPYC, Intel Xeon, Intel Xeon 6975P-C).", "PBEsol search for the perfect crystal's volume, in the DFT code (1 atoms): 5 s on 8 vCPUs (AMD EPYC).", "PBEsol single points on r²SCAN's structures, in the DFT code, 3 runs (102 atoms): 702 to 1,066 s each on 16 vCPUs (AMD EPYC 9755, Intel Xeon 6975P-C, Intel Xeon Platinum 8375C).", "RPBE search for the perfect crystal's volume, in the DFT code (1 atoms): 6 s on 8 vCPUs (AMD EPYC).", "RPBE single points on r²SCAN's structures, in the DFT code, 3 runs (102 atoms): 612 to 734 s each on 16 vCPUs (Intel Xeon 6975P-C)."]}